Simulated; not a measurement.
{"reaction": "WF6 + Si(OCH3)(OSiH3)3 → W(CH3O)F5 + SiF(OSiH3)3", "site": "Si(OCH3)(OSiH3)3 stands for a methoxy group. The surface is silica.", "what": "Exchange. It breaks W–F and Si–O, and makes W–O and Si–F.", "about": "In area-selective deposition, unwanted growth often starts at a few sites or flaws of the surface that should stay bare. This is one first reaction at such a site, of a precursor, a fragment of one, an inhibitor, a co-reactant or a by-product. The second reactant is a small molecule that stands for one site of a surface, and its other groups only cap the bonds that would go on into the solid. It's free in the gas, so it lacks the solid's stiffness, crowding and neighbouring sites, and a cap that bends round and binds can set a value or a trend. Each molecule is taken as a monomer, though some dimerise, as many of Al's do. The entropies and rates are those of two free molecules, so they don't give a chance of sticking to a surface. The reaction was listed by rule, so the same pair may react faster in another way, and its molecules may never have been made. A complex may be held by a cap, and needn't be the lowest. Formulas show which atoms were joined at the start, and no multiple bonds.", "method": {"program": "PySCF 2.15.1, in Gaussian basis sets with density fitting. Elements beyond Kr have scalar-relativistic core potentials, and lighter ones no relativity.", "search": "The learned potential OrbMol-v2 searched each molecule's shapes, conformers and spins. It sought the path from random guesses with the bonds half made, and by drawing the free molecules together, and followed each saddle down on both sides. Isomers of one complex are taken to interconvert freely.", "structures": "The lowest few forms of each molecule and the lowest path's saddles were relaxed in ωB97X-D3(BJ), in def2-TZVP with def2-SVP on C and H. So were that path's intermediates, and the reactants' complex and the deepest one where the potential binds them by over 34 kJ/mol, in one whole spin. That functional also gave the harmonic vibrations (by finite differences), the dipoles, the Mayer bond orders and the Hirshfeld charges, whose free atoms are spherical, spin-restricted Hartree–Fock ones.", "energies": "Single points on those structures in def2-TZVPD, with no counterpoise correction. ωB97M-V is the main method, and each molecule has the spin that is lowest in it. Open shells are unrestricted, and so is a singlet saddle, pair's complex or molecule with a partly filled d shell, where ωB97X-D3(BJ) finds that lower. Those states were tested for stability only in that functional, from which the others start. The d⁰ molecules of Cr, Ru and Os were tested too, unless a doubt says otherwise, but are taken as open shells only where all four functionals prefer that by 8 kJ/mol or more, since exact exchange favours it. Other singlet molecules are restricted and untested. r²SCAN has no exact exchange, and usually puts barriers too low. Spin–orbit coupling is left out, but for the levels of free O, OH and halogen atoms, which are from separate first-order PBE0 runs in our DFT code.", "CCSD(T)": "On restricted Hartree–Fock orbitals with a frozen core, in def2-TZVPP, plus MP2's change on going to def2-QZVPP. It isn't extrapolated to a complete basis. Transition metals' outer s and p shells, and the d shells of Ga to Br and In to I, are correlated in these valence bases with no counterpoise correction, which overbinds their saddles and complexes (by up to 26 kJ/mol, or 39%, in a few tests in MP2).", "thermal_terms": "Ideal gases at 1 bar, of rigid rotors with unscaled harmonic vibrations, each in one conformer. The entropy of modes under about 100 cm⁻¹ is damped by Grimme's formula. All the methods share these terms.", "rates": "Transition-state theory from the free reactants over each saddle, with Eckart's tunnelling. That is in series with their meeting, as hard spheres 5 Å across, and with the products' parting, by detailed balance with such a meeting (or for a single product, with its falling apart at kT/h). They're forward rates, in the limit of high pressure, with any complex in a steady state. An error of 10 kJ/mol changes one eightfold at 300 °C. The shared entropies' error can be tenfold too, and isn't in the spread."}, "known_errors": ["Against measurements on small molecules, ωB97M-V missed three of our five marks. Its reaction enthalpies are off by 7 kJ/mol on average (8%) in 27 cases with no transition metal, which passed, and by 20 (24%) in 14 with one, which missed. Its 16 rates of abstraction are off threefold on average, which passed. Its 12 other rates are off twentyfold, and their changes between like cases by 106%, which missed. The worst are its only two of transition metals: Ti(NMe2)4 with NH3 is ten million times too slow, for no known reason, and Fe(CO)4 with H2, which changes spin, 20,000 times too fast. Its 20 activation energies are off by 7 kJ/mol (42%), which missed. In that order CCSD(T), which lacks that Ti case, is off by 6%, 16%, elevenfold, eightfold and 21%. Four more cases have no calculated rate. Nearly all the rates are of silanes and germanes, and none is of Mo, W, Ru, Rh or Ir, nor of an exchange between centres, a silylation, an addition to an oxo or a transfer of O.", "In 47 random cases with a rate, most of them small, a separate search from other random starts gave one over ten times higher in 1 (2%), by 300,000 times, and over ten times lower in 2.", "DFT refines only the potential's lowest saddle for a stage, unless that fails. ", "No site's model was checked against a measurement on a surface. So a small difference between two sites may be chance."], "molecules": {"WF6": {"spin": "singlet", "reacting_bonds": ["W–F 1.84 Å, order 1.09"], "charges_e": ["W +0.99"], "dipole_D": 0.0, "symmetry_number": 24}, "Si(OCH3)(OSiH3)3": {"spin": "singlet", "reacting_bonds": ["Si–O 1.62 Å, order 1.24"], "charges_e": ["Si +0.60"], "dipole_D": 1.13, "symmetry_number": 1}, "W(CH3O)F5": {"spin": "singlet", "reacting_bonds": ["W–O 1.81 Å, order 1.31"], "charges_e": ["W +0.94"], "dipole_D": 4.65, "symmetry_number": 1}, "SiF(OSiH3)3": {"spin": "singlet", "reacting_bonds": ["Si–F 1.58 Å, order 1.22"], "charges_e": ["Si +0.63"], "dipole_D": 2.32, "symmetry_number": 3}}, "reaction_enthalpy_at_298_K_kJ_mol": {"ωB97M-V": -48.9, "PW6B95-D3(BJ)": -59.4, "PBE0-D3(BJ)": -54.2, "r²SCAN-D4": -50.4, "CCSD(T)": -60.1, "range": "11.2 kJ/mol, 21% of their mean size", "signs": "agree"}, "of_which_zero_point_kJ_mol": 0.6, "reaction_entropy_at_298_K_J_mol_K": 13.4, "ωB97M-V_reaction_free_energy_at_1_bar_kJ_mol": {"100 °C": -54.0, "200 °C": -55.5, "300 °C": -57.0, "400 °C": -58.5}, "paths": [{"whole_spin": "singlet", "tries": 200, "path": "The lowest found. A lower one may exist.", "stages": [{"saddle_between": "the reactants' complex and an intermediate with both the old and the new bonds, by descents in DFT", "imaginary_mode_cm-1": "68i", "enthalpy_over_the_free_reactants_at_298_K_kJ_mol": {"ωB97M-V": 44.5, "PW6B95-D3(BJ)": 40.2, "PBE0-D3(BJ)": 54.2, "r²SCAN-D4": 45.0, "range": "14.0 kJ/mol, 30% of their mean size", "signs": "agree"}, "of_which_zero_point_kJ_mol": 8.9, "entropy_at_298_K_J_mol_K": -221.5, "parting": ["W–F 2.08 Å, order 0.49", "Si–O 1.81 Å, order 0.71"], "forming": ["W–O 2.07 Å, order 0.64", "Si–F 1.85 Å, order 0.53"], "charge_on_the_first_reactants_atoms_e": -0.01, "structure_Å": "W 0.00 0.00 0.00; F -0.75 1.65 -0.25; F 1.57 0.33 -0.94; F 0.44 -1.78 0.01; F 1.16 0.67 1.27; F -1.90 -0.73 -0.43; F -0.90 -0.28 1.59; C 0.21 0.33 -3.12; H 0.55 1.34 -2.85; H -0.49 0.39 -3.96; H 1.07 -0.30 -3.38; O -0.49 -0.24 -2.00; Si -2.13 -0.96 -2.25; O -3.24 -2.11 -1.83; Si -4.02 -2.72 -0.52; H -3.06 -3.45 0.35; H -4.67 -1.63 0.26; H -5.05 -3.66 -1.02; O -1.57 -1.73 -3.59; Si -2.19 -3.06 -4.35; H -3.61 -2.85 -4.72; H -2.07 -4.27 -3.50; H -1.39 -3.25 -5.59; O -2.92 0.40 -2.62; Si -4.52 0.70 -2.93; H -4.64 2.14 -3.24; H -4.97 -0.11 -4.09; H -5.34 0.36 -1.74"}]}], "rates": {"°C": [100, 200, 300, 400], "log10_rate_constant_cm3_per_molecule_and_s": {"ωB97M-V": [-24.2, -22.6, -21.6, -20.8], "PW6B95-D3(BJ)": [-23.6, -22.2, -21.2, -20.5], "PBE0-D3(BJ)": [-25.6, -23.7, -22.5, -21.6], "r²SCAN-D4": [-24.3, -22.7, -21.6, -20.9], "range": [2.0, 1.5, 1.3, 1.1]}, "ωB97M-V_log10_chance_per_collision": [-14.5, -13.0, -12.0, -11.3], "ωB97M-V_limited_at_300_°C_by": "a saddle", "ωB97M-V_tunnelling_factor_at_the_highest_saddle": [1.0, 1.0, 1.0, 1.0]}, "doubts": ["Some of these results are doubtful; see the notes after them."], "notes_on_the_results": {"doubts": ["In DFT the singlet path stops at an intermediate, and the rest of the way wasn't followed, so a higher saddle may have been missed."]}, "run_times": ["search over shapes, conformers and spins, with the learned potential OrbMol-v2, 4 runs (7 to 21 atoms): 21 to 102 s each on 4 vCPUs (AMD EPYC, Intel Xeon).", "ωB97X-D3(BJ) relaxations and vibrations, and single points in four functionals, in PySCF, 2 runs (7 to 11 atoms): 278 to 694 s each on 8 vCPUs (AMD EPYC).", "ωB97X-D3(BJ) relaxations and vibrations, and single points in four functionals, in PySCF, 2 runs (17 to 21 atoms): 857 to 1,387 s each on 16 vCPUs (AMD EPYC).", "search for a reaction's path, with the learned potential OrbMol-v2, 2 runs (28 atoms): 1,983 to 2,272 s each on 16 vCPUs (AMD EPYC).", "ωB97X-D3(BJ) saddle search and vibrations, and single points in four functionals, in PySCF (28 atoms): 12,752 s on 32 vCPUs (AMD EPYC).", "CCSD(T) in a triple-zeta basis, and MP2 in that and a quadruple-zeta one, in PySCF, 2 runs (7 to 11 atoms): 630 to 2,371 s each on 16 vCPUs (AMD EPYC, Intel Xeon).", "CCSD(T) in a triple-zeta basis, and MP2 in that and a quadruple-zeta one, in PySCF, 2 runs (17 to 21 atoms): 2,596 to 4,379 s each on 32 vCPUs (AMD EPYC)."]}